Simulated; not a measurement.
{"film": "amorphous In–Ga–Zn oxide (In:Ga:Zn = 1:4:1)", "defect": "two H in an oxygen vacancy", "series": "Pairs of H in oxygen vacancies in amorphous In–Ga–Zn oxide (In:Ga:Zn = 1:4:1), from site to site", "method": "Plane-wave PAW DFT in our DFT code, at the one k-point (¼, ¼, ¼) and at the film's own fixed lattice. r²SCAN found the structures, with the middle of a smooth cutoff at 330 eV in the searches and then at 540 eV. HSE06, DD-PBE0 and HISS are single points at those structures, at 510 eV. DD-PBE0 has 1/ε∞ = 0.294 of exact exchange, by the film's calculated ε∞, and HISS is a double range-separated hybrid. An even number of electrons was relaxed without spin, and then tested for a lower magnetic state in r²SCAN, but in the hybrids only at saddles with a narrow gap. \"HSE06, relaxed\" is no single point, but has each structure converged again in HSE06. At each charge DFT relaxed starting structures about the site, and for a full shell that stayed there a learned potential proposed more. The lowest form at the site was taken, which needn't be the lowest in the cell. Where hops were searched, it then settled, step by step, into any lower minimum that it reaches with its electrons kept, either over less than 0.2 eV or, if that minimum is no hop away, by a way no higher than its lowest hop. Values are for the settled form unless they say otherwise. At charge 0 only forms with both H on metals were searched, and others may lie lower. At +2, which was searched less widely, the pair is H₂, or one H on metal with a hydroxyl near it. A hop moves an O or H by over 1.5 Å to another site, or changes what an H is bonded to. It keeps any trapped electrons at every minimum and saddle on its way, and in r²SCAN has a barrier back of at least 0.15 eV. Its barrier is r²SCAN's highest saddle over the start, with no zero-point energy or correction for images. Where it has several, those within 0.1 eV of that one were tested too, and some lower ones, as where its prefactor is large. Its rate adds the waiting time over any of them that lengthens the wait by a quarter or more in some method. An untested one may still be the slowest. A rate is along that one way, and counts no time in any minimum but the start. A hop's end may fall further. A single hop may be undone, so these aren't the activation energies of diffusion. Climbing-image nudged elastic bands (NEBs) ran towards the likeliest neighbouring minima. A saddle was sought at each hump, and any that converged was relaxed down both sides, until saddles, or NEBs with no hump, joined the two ends, or a few rounds had run. The lowest hops found are given, with each sort of end in turn. Rates are from harmonic transition-state theory with quantum modes and no thermal expansion, times Skodje and Truhlar's tunnelling factor for a parabolic barrier. A prefactor is one saddle's rate divided by exp(−barrier/kT), so it includes the zero-point energy, which the barrier leaves out. Every method's rate has r²SCAN's prefactor, in which any other mode within 15 cm⁻¹ of zero counts as 15. The modes are the whole cell's, at the lower cutoff. Structures and charges are r²SCAN's. In, Ga and Zn count as bonded to O within 2.65, 2.35 and 2.5 Å, and to H within 2.45, 2.2 and 2.25. A bond to O is broken or made if it passes that by 0.15 Å on both sides. Coordinates are in Å from the O, the vacant site, the H or the middle of two H.", "film's_making": "The film is modelled by 8 cubic, periodic and stoichiometric cells of 174 atoms, with no surface and no hydrogen of their own. A learned potential cooled each from a melt, at 10 K/ps from 1,900 to 700 K, at no pressure. r²SCAN relaxed the cells to zero pressure, though a cube keeps a shear stress of about 1 GPa, and aged them: it put a vacancy (neutral, and +2) or a proton at each O, or a hydride beside each metal atom, relaxed, undid that and relaxed again, and kept any form that was over 0.04 eV lower with no O–O or metal–metal bond. A wider search can still find lower ones. A sputtered or ALD film isn't made so, and its structure may differ.", "known_errors": "At 34 sites r²SCAN's search was repeated with twice the effort and another seed. Of their 50 lowest barriers, 37 stayed within 0.05 eV. The rest moved by a median of 24%, and three several-fold, mostly as the defect began in another form. At the full cutoff and with opposite finite differences, 12 hops' r²SCAN prefactors moved by 0.08 of a decade (root mean square; 20%), but the harmonic approximation itself wasn't tested. Converged again in cells eight times as large, in r²SCAN at the lower cutoff, 61 barriers moved by 0.10 eV (root mean square; 12% of their mean), and most where the defect rearranges the film widely. Nine more had saddles whose filled level lay over r²SCAN's conduction edge or within 0.3 eV of it, and at least four of those ionised. Even with their electrons kept at the defect, the nine fell by 25% on average (17% in HSE06 at those structures), and two by over 75%. At the same structures, 31 r²SCAN barriers differed in VASP by 0.05 eV (root mean square; 6%). Against the RPA at the same structures, 36 barriers of defects with H were on average 12% lower in r²SCAN, and 7 to 8% in HSE06 and DD-PBE0, while HISS's scattered by 12%. For 24 of bare vacancies, the root mean square difference was 5% in HSE06 and DD-PBE0, 10% in r²SCAN and 14% in HISS.", "lab_check": "We found no measured barrier or rate that is known to be this defect's, so these values are unchecked. Models of films' anneals and transistors' drift that were built on like calculations have missed their tests against measurements.", "cell": {"atoms": "In12 Ga48 Zn12 O102", "side_Å": 12.91, "film's_density_g/cm³": 5.53}, "site": "cell 1, site 158 (InGa2), an O that was chosen at random, apart from its cell's others", "charges": [{"charge": "0", "start": {"vacant_O_site_in_the_perfect_film": {"its_metals_(and_how_many_O_each_has)": "Ga at 1.83 Å (4 O), Ga at 1.87 Å (5 O), In at 2.25 Å (6 O)", "Bader_charge_e": -1.32, "electron's_potential_energy_over_the_mean_at_O_eV": 0.14}, "hydrogen_is": "two H on metals", "hydrogen": [{"nearest_O_Å": 2.562, "its_metals": "Ga at 1.57 Å (4 O)", "other_H_Å": 2.102, "Bader_charge_e": -0.44}, {"nearest_O_Å": 2.698, "its_metals": "Ga at 1.53 Å (4 O)", "other_H_Å": 2.102, "Bader_charge_e": -0.39}]}, "search": "31 relaxations at neighbouring places, 22 NEBs and 26 saddles", "ionising": "It can give electrons to the conduction band, as it becomes one H on metal and a hydroxyl. In r²SCAN the lowest such way found has its top 1.75 eV over the start. That is only an upper bound, and has no rate, since the band lies well over its true edge at this k-point.", "hops": [{"hop": "H moves among the metals", "saddles_on_the_way": 1, "H_moves_Å": [0.75, 2.23], "film's_change": {"furthest_move": "Ga by 1.33 Å", "move_over_0.5_Å": "1 Ga and 2 O", "bonds_made": "1 Ga–O and 1 Zn–O"}, "saddle": {"its_unstable_mode_moves_most": "H", "hydrogen": [{"nearest_O_Å": 2.762, "its_metals": "Ga at 1.58 Å (3 O)", "other_H_Å": 2.848, "Bader_charge_e": -0.43}, {"nearest_O_Å": 2.424, "its_metals": "Ga at 1.69 Å (4 O)", "other_H_Å": 2.848, "Bader_charge_e": -0.48}], "atoms_within_3.5_Å_of_the_moving_H_xyz": "H 0.00 0.00 0.00; Ga -0.38 -0.63 -1.52; Ga -1.50 -1.40 1.06; O -2.13 -0.95 -0.67; O 0.54 -2.25 -1.33; O 2.70 -0.69 -0.06; O 1.00 0.26 -2.59; H 1.22 -1.35 2.19; Ga 2.47 0.49 -1.46; O -2.29 0.03 1.92; O 0.19 1.79 2.55; In -2.98 0.93 -0.38; O -1.85 1.52 -2.18; Ga 2.65 -0.81 1.81; O 2.56 2.16 -0.70; Ga 2.37 -2.50 -0.58", "imaginary_wavenumber_cm⁻¹": 260}, "end": {"hydrogen_is": "two H on metals", "hydrogen": [{"nearest_O_Å": 2.758, "its_metals": "Ga at 1.57 Å (3 O)", "other_H_Å": 3.539, "Bader_charge_e": -0.4}, {"nearest_O_Å": 2.61, "its_metals": "Ga at 1.57 Å (4 O)", "other_H_Å": 3.539, "Bader_charge_e": -0.4}]}, "end_over_the_start_eV": {"r²SCAN": 0.77, "HSE06": 0.81, "DD-PBE0": 0.82, "HISS": 0.92}, "barrier_eV": {"r²SCAN": 1.09, "HSE06": 1.16, "DD-PBE0": 1.19, "HISS": 1.35, "HSE06, relaxed": 1.15}, "barrier's_range_across_methods": {"eV": 0.26, "percent_of_their_mean": 22}, "zero-point_change_eV": -0.09, "rates": {"100 °C": {"prefactor_THz": 210.0, "log10_of_the_rate_per_second": {"r²SCAN": -0.4, "HSE06": -1.3, "DD-PBE0": -1.7, "HISS": -3.9, "HSE06, relaxed": -1.2}, "range_in_decades": 3.5, "H's_rate_over_D's": 1.7}, "250 °C": {"prefactor_THz": 130.0, "log10_of_the_rate_per_second": {"r²SCAN": 3.6, "HSE06": 3.0, "DD-PBE0": 2.7, "HISS": 1.1, "HSE06, relaxed": 3.1}, "range_in_decades": 2.5, "H's_rate_over_D's": 1.5}, "400 °C": {"prefactor_THz": 100.0, "log10_of_the_rate_per_second": {"r²SCAN": 5.8, "HSE06": 5.4, "DD-PBE0": 5.1, "HISS": 3.9, "HSE06, relaxed": 5.4}, "range_in_decades": 1.9, "H's_rate_over_D's": 1.4}}, "notes": ["At the end, relaxing in HSE06 led to another structure, with a move of 0.9 Å, so that has no value."]}, {"hop": "from two H on metals to one H on metal and a hydroxyl", "saddles_on_the_way": 2, "H_moves_Å": [2.39, 0.36], "film's_change": {"furthest_move": "O by 1.25 Å", "move_over_0.5_Å": "8 O, 2 Ga, 1 In and 2 Zn", "bonds_broken": "2 In–O, 3 Ga–O and 3 Zn–O", "bonds_made": "2 In–O, 3 Ga–O and 2 Zn–O"}, "saddle": {"its_unstable_mode_moves_most": "H", "hydrogen": [{"nearest_O_Å": 1.324, "next_O_Å": 2.46, "between_those_O_Å": 2.78, "nearest_O's_metals": "Ga at 1.85 Å (4 O), Ga at 2.03 Å (6 O), Ga at 2.06 Å (5 O)", "its_metals": "Ga at 1.78 Å (3 O)", "other_H_Å": 3.082, "Bader_charge_e": 0.15}, {"nearest_O_Å": 2.486, "its_metals": "Ga at 1.59 Å (4 O), Ga at 1.89 Å (3 O)", "other_H_Å": 3.082, "Bader_charge_e": -0.44}], "atoms_within_3.5_Å_of_the_moving_H_xyz": "H 0.00 0.00 0.00; O 0.49 -0.78 -0.95; Ga -1.13 1.31 0.40; O -0.10 -1.95 1.50; Ga -1.06 -0.30 -2.21; O -1.02 1.51 -1.72; Ga -0.34 -0.42 2.49; Ga -0.43 -2.49 -0.38; O -1.94 -1.61 -1.19; Ga 2.20 -0.80 -1.66; H -2.91 1.00 -0.13; O 0.57 1.14 2.89; O -0.47 3.07 0.67; O 3.01 1.35 0.83; O -2.07 1.79 2.07", "imaginary_wavenumber_cm⁻¹": 1161}, "end": {"hydrogen_is": "one H on metal and a hydroxyl", "hydrogen": [{"nearest_O_Å": 0.983, "next_O_Å": 2.49, "between_those_O_Å": 2.79, "nearest_O's_metals": "Ga at 1.87 Å (4 O), Ga at 2.15 Å (6 O), Ga at 2.15 Å (5 O)", "other_H_Å": 3.68, "Bader_charge_e": 0.56}, {"nearest_O_Å": 2.56, "its_metals": "Ga at 1.59 Å (4 O), Ga at 1.87 Å (3 O)", "other_H_Å": 3.68, "Bader_charge_e": -0.44}], "trapped_electrons": {"of_the_highest_filled_level": "Ga with 3 O has 28% (and gains 0.96 e), Ga with 4 O has 9% (and gains 0.24 e)", "closest_of_those_metals": "Ga–Ga at 2.57 Å, against 3.18 in the perfect film"}}, "end_over_the_start_eV": {"r²SCAN": 0.99, "HSE06": 0.92, "DD-PBE0": 0.95, "HISS": 1.06, "HSE06, relaxed": 0.91}, "barrier_eV": {"r²SCAN": 1.43, "HSE06": 1.43, "DD-PBE0": 1.49, "HISS": 1.65, "HSE06, relaxed": 1.43}, "barrier's_range_across_methods": {"eV": 0.22, "percent_of_their_mean": 15}, "zero-point_change_eV": -0.08, "rates": {"100 °C": {"prefactor_THz": 190.0, "log10_of_the_rate_per_second": {"r²SCAN": -5.0, "HSE06": -5.1, "DD-PBE0": -5.8, "HISS": -8.0, "HSE06, relaxed": -5.0}, "range_in_decades": 3.0, "H's_rate_over_D's": 3.8}, "250 °C": {"prefactor_THz": 65.0, "log10_of_the_rate_per_second": {"r²SCAN": 0.1, "HSE06": 0.0, "DD-PBE0": -0.5, "HISS": -2.1, "HSE06, relaxed": 0.0}, "range_in_decades": 2.1, "H's_rate_over_D's": 2.3}, "400 °C": {"prefactor_THz": 41.0, "log10_of_the_rate_per_second": {"r²SCAN": 2.9, "HSE06": 2.9, "DD-PBE0": 2.5, "HISS": 1.3, "HSE06, relaxed": 2.9}, "range_in_decades": 1.7, "H's_rate_over_D's": 1.9}}}], "notes": ["1 of the lowest hops didn't hold at the full cutoff."]}], "note_on_the_runs": "A run of rough relaxations has up to four, with the time of all and the steps of the longest.", "run_times": ["rough r²SCAN relaxations of a search, in our DFT code, 8 runs (175 atoms): 425 to 1,383 s each on 4 vCPUs (AMD EPYC, Intel Xeon).", "rough r²SCAN bands, with their saddles and descents, in our DFT code, 22 runs (175 atoms): 158 to 4,579 s each on 4 vCPUs (AMD EPYC, Intel Xeon).", "r²SCAN saddle search and single point, in our DFT code, 3 runs (175 atoms): 199 to 321 s each on 8 vCPUs (AMD EPYC, Intel Xeon).", "single points in HSE06, DD-PBE0, HISS, with the search for lower states, in our DFT code, 5 runs (175 atoms): 43 to 67 s each on one H100.", "HSE06 saddle search and single point, in our DFT code, 2 runs (175 atoms): 37 to 40 s each on one H100.", "r²SCAN relaxation and single point, in our DFT code, 3 runs (175 atoms): 158 to 238 s each on 8 vCPUs (AMD EPYC).", "HSE06 relaxation and single point, in our DFT code, 3 runs (175 atoms): 26 to 35 s each on one H100.", "the whole cell's rough r²SCAN force constants, by finite differences, in our DFT code, 4 runs (175 atoms): 219 to 292 s each on one H100."]}